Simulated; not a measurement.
{"formula": "Ca3P6O6N8", "space_group": "P-3", "property": "effective masses", "method": {"name": "r²SCAN without spin–orbit coupling or phonons, as the bare bands' conductivity masses, averaged over each edge's carriers at 300 K", "program": "The DFT code and BoltzTraP2 26.3.1", "known_error": "In our tests against HSE06 with spin–orbit coupling, r²SCAN's mean masses were 8% off for the electrons of 12 semiconductors and 13% off for the holes of nine, which were mostly too light."}, "notes": ["A carrier's mass is the harmonic mean over directions.", "The distance to the next band is the least at one k-point, among the states within 0.1 eV of the edge.", "The remaining notes are on the crystal's structure and ground state.", "The gap in r²SCAN is typically 20 to 30% too narrow, by our tests."], "structure": {"cell": {"a": 7.224, "c": 5.834}, "sites": [["Ca", "1a", 0, 0, 0], ["Ca", "2d", "1/3", "2/3", 0.1184], ["P", "6g", 0.1779, 0.3966, 0.6172], ["O", "6g", 0.0748, 0.3605, 0.8532], ["N", "2d", "1/3", "2/3", 0.5878], ["N", "6g", 0.0334, 0.3338, 0.3896]], "relaxed_in": "r²SCAN", "starting_structure": "a guess, made by putting other elements into another crystal's structure, and relaxing or resizing it with learned potentials"}, "values": {"electron_mass_mₑ": 1.1, "electron_masses_by_direction_mₑ": {"in the ab plane": 1.1, "along c": 0.92}, "electron_density_of_states_mass_mₑ": 0.96, "effective_density_of_conduction_states_at_300_K_per_cm3": 2.4e+19, "conduction_bottom_at": "Γ", "distance_to_the_next_conduction_band_eV": 0.57, "hole_mass_mₑ": 1.6, "hole_masses_by_direction_mₑ": {"in the ab plane": 1.1, "along c": 48}, "hole_density_of_states_mass_mₑ": 2.8, "effective_density_of_valence_states_at_300_K_per_cm3": 1.2e+20, "valence_top_at": "A", "distance_to_the_next_valence_band_eV": 0.8}, "ground_state": {"method": "r²SCAN", "program": "dft", "energy_above_hull_meV_per_atom": 4, "magnetic_order": "none"}, "run_times": {"this_property": ["r²SCAN single point with band energies, 5 runs (23 atoms, 4×4×4 k-mesh): from 11 s (bands at 44 k-points) to 19 s (bands at 320 k-points) on 16 vCPUs (AMD EPYC), summing to 76 s.", "BoltzTraP2, band interpolation and Boltzmann transport (23 atoms, 2 bands, 445 irreducible k-points): 5 s on 4 vCPUs (Intel Xeon).", "Together these used 21 vCPU-minutes."]}}